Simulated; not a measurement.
{"formula": "CuIrSiS4", "space_group": "Imma", "property": "effective masses", "method": {"name": "r²SCAN without spin–orbit coupling or phonons, as the bare bands' conductivity masses, averaged over each edge's carriers at 300 K", "program": "The DFT code and BoltzTraP2 26.3.1", "known_error": "In our tests against HSE06 with spin–orbit coupling, r²SCAN's mean masses were 8% off for the electrons of 12 semiconductors and 13% off for the holes of nine, which were mostly too light."}, "notes": ["A carrier's mass is the harmonic mean over directions.", "The distance to the next band is the least at one k-point, among the states within 0.1 eV of the edge.", "Coordinates of k are in the reciprocal axes of the conventional cell.", "The remaining notes are on the crystal's structure and ground state.", "r²SCAN puts Cu's and Ag's filled d levels too high, so such a compound's gap is typically 0.6 to 1.1 eV too narrow, and can close."], "caution": "Some of these results are doubtful; see the notes after them.", "structure": {"cell": {"a": 6.84, "b": 7.052, "c": 9.648}, "sites": [["Cu", "4e", 0, 0.25, 0.6207], ["Si", "4c", 0.25, 0.25, 0.25], ["Ir", "4a", 0, 0, 0], ["S", "8h", 0, -0.02, 0.7559], ["S", "8i", 0.2284, 0.25, 0.0139]], "relaxed_in": "r²SCAN", "starting_structure": "a guess, made by putting other elements into a known structure and scaling its cell"}, "values": {"electron_mass_mₑ": 0.49, "electron_masses_by_direction_mₑ": {"along c": 0.42, "along a": 0.46, "along b": 0.66}, "electron_density_of_states_mass_mₑ": 0.48, "effective_density_of_conduction_states_at_300_K_per_cm3": 8.3e+18, "conduction_bottom_at": "Γ", "distance_to_the_next_conduction_band_eV": 0.25, "hole_mass_mₑ": 1.2, "hole_masses_by_direction_mₑ": {"along b": 0.71, "along a": 1.8, "along c": 1.9}, "hole_density_of_states_mass_mₑ": 4.2, "effective_density_of_valence_states_at_300_K_per_cm3": 2.2e+20, "valence_top_at": "near k = (0, 0, 0.33)", "distance_to_the_next_valence_band_eV": 0.0}, "ground_state": {"method": "r²SCAN", "program": "dft", "energy_above_hull_meV_per_atom": 0, "magnetic_order": "none"}, "notes_on_the_results": {"notes": ["HSE06 puts the valence top at Γ, so the holes' masses may differ from these."]}, "run_times": {"this_property": ["r²SCAN single point with band energies (14 atoms, 48 k-points, bands at 46 k-points): 15 s on 4 vCPUs (AMD EPYC).", "r²SCAN single point with band energies, 5 runs (14 atoms, 48 k-points): from 15 s (bands at 260 k-points) to 22 s (bands at 320 k-points) on 16 vCPUs (AMD EPYC), summing to 94 s.", "BoltzTraP2, band interpolation and Boltzmann transport (14 atoms, 6 bands, 802 irreducible k-points): 20 s on 4 vCPUs (AMD EPYC).", "Together these used 27 vCPU-minutes."]}}